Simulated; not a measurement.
{"property": "local vibrational modes of a defect", "host": "α-quartz SiO₂", "formula": "SiO2", "defect": "C on a site of Si", "symbol": "C_Si", "charge": "0", "space_group_of_the_host": "P3_221", "series": ["Local modes of an atom on a site of Si in α-quartz SiO₂", "Local modes of C_Si in α-quartz SiO₂, by charge", "Local modes of C_Si(0) across hosts"], "method": "Every value is calculated by DFT, and not measured, in the plane-wave PAW program VASP 6.6.1, and is in the meta-GGA r²SCAN unless it's under another method's name. The cell has 72 sites, on the lattice of r²SCAN in our DFT code, with one mean-value k-point, a cutoff of 500 eV and the PAW files C_GW_new, O_GW_new and Si. Each run began with a rough one in PBEsol. The form and spin that it starts from were the lowest at this charge in HSE06, in a search of many sites, shapes and spins in our DFT code, on an earlier build, in which this charge is stable for some Fermi levels. That leaves out states whose carrier spreads into the host's bands. Such a search misses a lower form in about 4% of cases. r²SCAN relaxed that start, and moved the light atom (C#1) by ±0.02 Å along three axes. The other force constants began as the perfect supercell's in r²SCAN, with guessed springs for new bonds. Those that a local mode needs were then calculated, by further moves along it, until at least 95% of it lay along calculated moves. That analysis is by our own code. To compare methods, the screened hybrid HSE06 and the GGAs PBEsol and RPBE were each set to relax the defect in that cell, and to move it there along the highest of those modes, up to three (only the highest of a degenerate set), allowing for a small change in their shape. All keep that one lattice. Each method's own would change its values. There is no dispersion term, spin–orbit coupling, temperature or zero-point expansion of the lattice.", "lab_check": "For modes of heavier atoms, r²SCAN passed a check against 45 measured lines in semiconductors, with none in an oxide. It found no mode for one. Its harmonic values of the rest were 2.0% off on average and 9% at worst, and its changes between defects in one host were 8% off, with the right sign in 269 of the 270 that were over 3%. HSE06 was about 2% off, and PBEsol and RPBE 3 to 4% too low. Over both H and heavier atoms, 45 isotope shifts were 4.6% off. Most of the measured lines were read in abstracts, reviews and tables, and no mode in a gap of the host's bands was among them.", "known_error": "In 95 defects in oxides, nitrides and other crystals with wide gaps, a cell of about twice this size changed local modes by 0.5% on average and 2.6% at most, but for one that relaxed otherwise. A 2×2×2 k-mesh changed those of about 120 defects by 0.2% on average and 3% at most. Harder PAW files at 950 eV changed 115 defects' modes by 0.5% on average and 7% at most. Moving every atom changed three defects' by at most 0.2%. A mode near a band's edge can count as local in one cell and not in another, and one can be missed if it's weakly localised, above all in a gap, or if it lies mostly on a displaced neighbour. Under 1,000 cm⁻¹ HSE06's values, which come from its forces, are now and then rough. ", "definitions": "A local mode here lies outside the perfect crystal's phonon bands (over 1% above their top, or in a gap and 2.5% clear of them), and has at least 30% of its kinetic energy on the light atoms and their neighbours. The defect's other atoms may have modes of their own, which are given apart, and only where they were calculated and lie over 2% above the bands. The point group is that of the atoms within about 3 Å of the defect, to 0.05 Å. Modes that it makes degenerate are given as one, at their mean, since the cell's shape and its k-points can split them, and can lower the point group too. Wavenumbers are harmonic unless they're called anharmonic, and are for each element's commonest isotope. Whether a mode shows in infrared absorption or Raman scattering isn't calculated. A light atom's force constants and own wavenumbers are with every other atom held, along its three principal axes, and aren't lines of a spectrum. Its quartiles are those of the wavenumbers among which its kinetic energy along that axis is shared once all atoms move. Inside the host's bands these are rough, since they rest mostly on the perfect crystal's force constants, and are no sharp lines. A small v is a vacancy.", "structure_in_r²SCAN": {"shape": "One C lies on a 4-fold site of Si, with 4 O at 1.38 to 1.40 Å.", "point_group": "C2", "atoms_Å": {"C#1": "0.000 0.000 0.000", "O#2": "-0.823 1.015 0.454", "O#3": "-0.826 -1.013 -0.454", "O#4": "0.816 0.453 -1.041", "O#5": "0.814 -0.455 1.041", "Si#6": "1.290 -1.890 1.679", "Si#7": "-1.019 2.108 1.653", "O#8": "-2.153 1.625 2.707", "Si#9": "1.292 1.887 -1.678", "Si#10": "-1.019 -2.110 -1.649"}, "largest_force_left_eV/Å": 0.005}, "electrons_in_r²SCAN": {"net_spin_μB": 0, "least_gap_within_one_spin_at_the_k_point_eV": 6.94, "energies_of_other_net_spins_above_it_unrelaxed_eV": {"2 μB": 7.05}}, "top_of_the_host's_phonon_bands_in_r²SCAN": "1226 cm⁻¹, from the force constants of a perfect cell of 144 sites. Those lack the long-range field of the longest longitudinal optical waves, which may lie higher, or in a gap. Without that field a gap among the optical bands can also close, and a mode in it then isn't listed.", "local_modes": [{"r²SCAN_wavenumber_cm⁻¹": 1028, "degeneracy": 1, "lies": "in the gap between the host's phonon bands, from 861 to 1062 cm⁻¹", "shares_of_its_kinetic_energy": {"C#1": 0.41, "O#8": 0.11, "O#3": 0.08, "O#2": 0.08}, "moves_for_a_longest_of_1": {"C#1": "0.01 0.88 0.48", "O#2": "0.13 -0.29 -0.20", "O#3": "-0.13 -0.29 -0.20", "O#4": "-0.03 -0.12 -0.03", "O#5": "0.02 -0.12 -0.03", "Si#7": "-0.06 -0.02 0.06", "O#8": "0.37 0.04 -0.25", "Si#10": "0.06 -0.02 0.06"}, "changes_of_bonds_with_those_moves": {"C#1–O#3": 1.16, "C#1–O#2": -1.15}, "direction_of_C#1's_move": "61° from the c axis", "isotopes_in_r²SCAN": [{"change": "¹³C in place of ¹²C at C#1", "wavenumber_cm⁻¹": 1011, "shift_cm⁻¹": -17.4}], "by_method_cm⁻¹": {"r²SCAN": 1028, "HSE06": 1061, "PBEsol": 1013, "RPBE": 982, "r²SCAN on a shifted 2×2×2 k-mesh": 1027}, "methods'_range_as_%_of_their_mean": 7.8}, {"r²SCAN_wavenumber_cm⁻¹": 1008, "degeneracy": 1, "lies": "in the gap between the host's phonon bands, from 861 to 1062 cm⁻¹", "shares_of_its_kinetic_energy": {"C#1": 0.35, "O#4": 0.13, "O#5": 0.12, "O#2": 0.06, "O#3": 0.06, "O#8": 0.03}, "moves_for_a_longest_of_1": {"C#1": "-1.00 -0.01 0.01", "O#2": "0.19 -0.24 -0.18", "O#3": "0.19 0.24 0.18", "O#4": "0.28 0.31 -0.32", "O#5": "0.27 -0.31 0.31", "Si#6": "-0.08 0.09 -0.06", "Si#7": "-0.04 0.02 0.05", "O#8": "0.21 0.03 -0.14", "Si#9": "-0.08 -0.09 0.06", "Si#10": "-0.04 -0.02 -0.05"}, "changes_of_bonds_with_those_moves": {"C#1–O#3": -0.95, "C#1–O#2": -0.95, "C#1–O#4": 1.09, "C#1–O#5": 1.06}, "direction_of_C#1's_move": "89° from the c axis", "isotopes_in_r²SCAN": [{"change": "¹³C in place of ¹²C at C#1", "wavenumber_cm⁻¹": 996, "shift_cm⁻¹": -11.4}], "by_method_cm⁻¹": {"r²SCAN": 1008, "HSE06": 1052, "PBEsol": 996, "RPBE": 957, "r²SCAN on a shifted 2×2×2 k-mesh": 1007}, "methods'_range_as_%_of_their_mean": 9.5}, {"r²SCAN_wavenumber_cm⁻¹": 980, "degeneracy": 1, "lies": "in the gap between the host's phonon bands, from 861 to 1062 cm⁻¹", "shares_of_its_kinetic_energy": {"C#1": 0.51, "O#5": 0.11, "O#4": 0.1}, "moves_for_a_longest_of_1": {"C#1": "0.00 0.50 -0.86", "O#2": "-0.04 0.02 0.13", "O#3": "0.04 0.02 0.13", "O#4": "-0.16 -0.23 0.27", "O#5": "0.16 -0.25 0.28", "Si#6": "-0.06 0.02 0.00", "Si#9": "0.06 0.02 0.00"}, "changes_of_bonds_with_those_moves": {"C#1–O#4": -1.17, "C#1–O#5": 1.19}, "direction_of_C#1's_move": "30° from the c axis", "isotopes_in_r²SCAN": [{"change": "¹³C in place of ¹²C at C#1", "wavenumber_cm⁻¹": 962, "shift_cm⁻¹": -18.0}], "by_method_cm⁻¹": {"r²SCAN": 980, "HSE06": 1027, "PBEsol": 968, "RPBE": 931, "r²SCAN on a shifted 2×2×2 k-mesh": 980}, "methods'_range_as_%_of_their_mean": 9.8}, {"r²SCAN_wavenumber_cm⁻¹": 950, "degeneracy": 1, "lies": "in the gap between the host's phonon bands, from 861 to 1062 cm⁻¹", "shares_of_its_kinetic_energy": {"C#1": 0.3, "O#5": 0.11, "O#4": 0.11, "O#3": 0.11, "O#2": 0.11, "Si#6": 0.06, "Si#9": 0.06, "Si#7": 0.05, "Si#10": 0.05}, "moves_for_a_longest_of_1": {"C#1": "1.00 -0.01 0.01", "O#2": "-0.17 -0.33 -0.37", "O#3": "-0.17 0.33 0.36", "O#4": "-0.02 0.45 -0.29", "O#5": "-0.02 -0.45 0.29", "Si#6": "-0.08 0.25 -0.13", "Si#7": "-0.02 0.18 0.19", "Si#9": "-0.08 -0.24 0.12", "Si#10": "-0.02 -0.18 -0.19"}, "changes_of_bonds_with_those_moves": {"C#1–O#3": 0.33, "C#1–O#2": 0.34, "C#1–O#4": -0.23, "C#1–O#5": -0.25}, "direction_of_C#1's_move": "89° from the c axis", "isotopes_in_r²SCAN": [{"change": "¹³C in place of ¹²C at C#1", "wavenumber_cm⁻¹": 936, "shift_cm⁻¹": -14.2}]}, {"r²SCAN_wavenumber_cm⁻¹": 925, "degeneracy": 1, "lies": "in the gap between the host's phonon bands, from 861 to 1062 cm⁻¹", "shares_of_its_kinetic_energy": {"O#2": 0.18, "O#3": 0.17, "C#1": 0.16, "Si#7": 0.1, "O#4": 0.1, "Si#10": 0.1, "O#5": 0.09, "Si#9": 0.04, "Si#6": 0.04}, "moves_for_a_longest_of_1": {"C#1": "0.00 0.24 0.97", "O#2": "-0.44 0.68 0.41", "O#3": "0.44 0.68 0.40", "O#4": "-0.15 -0.65 -0.03", "O#5": "0.15 -0.64 -0.04", "Si#6": "-0.07 0.30 -0.12", "Si#7": "0.12 -0.36 -0.33", "Si#9": "0.07 0.30 -0.12", "Si#10": "-0.12 -0.36 -0.33"}, "changes_of_bonds_with_those_moves": {"C#1–O#3": -0.4, "C#1–O#2": 0.4, "C#1–O#4": 0.37, "C#1–O#5": -0.38}, "isotopes_in_r²SCAN": [{"change": "¹³C in place of ¹²C at C#1", "wavenumber_cm⁻¹": 917, "shift_cm⁻¹": -7.9}]}, {"r²SCAN_wavenumber_cm⁻¹": 905, "degeneracy": 1, "lies": "in the gap between the host's phonon bands, from 861 to 1062 cm⁻¹, but so near them that the longest longitudinal optical waves, which the cell lacks, may reach it", "shares_of_its_kinetic_energy": {"O#4": 0.17, "O#5": 0.17, "C#1": 0.13, "Si#9": 0.11, "Si#6": 0.11, "O#2": 0.08, "O#3": 0.08, "Si#10": 0.05, "Si#7": 0.05}, "moves_for_a_longest_of_1": {"C#1": "0.00 0.96 -0.28", "O#2": "-0.11 0.20 0.65", "O#3": "0.10 0.20 0.65", "O#4": "0.57 0.58 -0.54", "O#5": "-0.57 0.57 -0.53", "Si#6": "0.24 -0.44 0.32", "Si#7": "0.03 -0.27 -0.28", "Si#9": "-0.25 -0.44 0.32", "Si#10": "-0.04 -0.27 -0.28"}, "changes_of_bonds_with_those_moves": {"C#1–O#3": 0.19, "C#1–O#2": -0.19, "C#1–O#4": 0.41, "C#1–O#5": -0.39}, "isotopes_in_r²SCAN": [{"change": "¹³C in place of ¹²C at C#1", "wavenumber_cm⁻¹": 899, "shift_cm⁻¹": -6.1}]}], "light_atoms_in_r²SCAN": [{"atom": "C#1", "neighbours_Å": {"O#3": 1.383, "O#2": 1.383, "O#4": 1.398, "O#5": 1.398}, "principal_axes": [{"axis": "0.00 0.93 0.36", "force_constant_eV/Å²": 42.2, "own_wavenumber_cm⁻¹": 978, "quartiles_cm⁻¹": [900, 1030, 1070]}, {"axis": "0.97 0.09 -0.24", "force_constant_eV/Å²": 37.8, "own_wavenumber_cm⁻¹": 925, "quartiles_cm⁻¹": [950, 980, 1010]}, {"axis": "-0.25 0.35 -0.90", "force_constant_eV/Å²": 37.6, "own_wavenumber_cm⁻¹": 923, "quartiles_cm⁻¹": [930, 980, 980]}]}], "bonds_by_method_Å": {"mean from C#1 to O#3, O#2, O#4 and O#5": {"r²SCAN": 1.391, "HSE06": 1.382, "PBEsol": 1.393, "RPBE": 1.405, "r²SCAN on a shifted 2×2×2 k-mesh": 1.391}}, "host_crystal": {"primitive_cell_Å": ["4.9192 0.0000 0.0000", "-2.4596 4.2602 0.0000", "0.0000 0.0000 5.4160"], "supercell_matrices": {"72 sites": [[-1, -2, -1], [1, 2, -1], [2, 0, -1]]}}, "run_times": ["r²SCAN relaxation, force constants and local modes, in VASP, in the small cell (72 atoms): 2,684 s on 16 vCPUs (AMD EPYC).", "HSE06 relaxation and displacements, in VASP, in the small cell (72 atoms): 2,368 s on 16 vCPUs (Intel Xeon).", "PBEsol relaxation and displacements, in VASP, in the small cell (72 atoms): 496 s on 16 vCPUs (AMD EPYC).", "RPBE relaxation and displacements, in VASP, in the small cell (72 atoms): 405 s on 16 vCPUs (Intel Xeon).", "r²SCAN relaxation and displacements, in VASP, in the small cell, on a 2×2×2 k-mesh (72 atoms): 1,460 s on 16 vCPUs (Intel Xeon).", "r²SCAN single point at another spin, in VASP, in the small cell (72 atoms): 161 s on 16 vCPUs (AMD EPYC)."]}